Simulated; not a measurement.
{"reaction": "Ru(C2H5)Cp(CO)2 + Si(OH)2(OSiH3)2 → Ru(OSi(OH)(OSiH3)2)Cp(CO)2 + C2H6", "site": "Si(OH)2(OSiH3)2 stands for a geminal silanol. The surface is silica.", "what": "Exchange. It breaks Ru–C and H–O, and makes Ru–O and H–C.", "abbreviations": {"Cp": "cyclopentadienyl, C5H5"}, "about": "In area-selective deposition, unwanted growth often starts at a few sites or flaws of the surface that should stay bare. This is one first reaction at such a site, of a precursor, a fragment of one, an inhibitor, a co-reactant or a by-product. The second reactant is a small molecule that stands for one site of a surface, and its other groups only cap the bonds that would go on into the solid. It's free in the gas, so it lacks the solid's stiffness, crowding and neighbouring sites, and a cap that bends round and binds can set a value or a trend. Each molecule is taken as a monomer, though some dimerise, as many of Al's do. The entropies and rates are those of two free molecules, so they don't give a chance of sticking to a surface. The reaction was listed by rule, so the same pair may react faster in another way, and its molecules may never have been made. A complex may be held by a cap, and needn't be the lowest. Formulas show which atoms were joined at the start, and no multiple bonds.", "method": {"program": "PySCF 2.15.1, in Gaussian basis sets with density fitting. Elements beyond Kr have scalar-relativistic core potentials, and lighter ones no relativity.", "search": "The learned potential OrbMol-v2 searched each molecule's shapes, conformers and spins. It sought the path from random guesses with the bonds half made, and by drawing the free molecules together, and followed each saddle down on both sides. Isomers of one complex are taken to interconvert freely.", "structures": "The lowest few forms of each molecule and the lowest path's saddles were relaxed in ωB97X-D3(BJ), in def2-TZVP with def2-SVP on C and H. So were that path's intermediates, and the reactants' complex and the deepest one where the potential binds them by over 34 kJ/mol, in one whole spin. That functional also gave the harmonic vibrations (by finite differences), the dipoles, the Mayer bond orders and the Hirshfeld charges, whose free atoms are spherical, spin-restricted Hartree–Fock ones.", "energies": "Single points on those structures in def2-TZVPD, with no counterpoise correction. ωB97M-V is the main method, and each molecule has the spin that is lowest in it. Open shells are unrestricted, and so is a singlet saddle, pair's complex or molecule with a partly filled d shell, where ωB97X-D3(BJ) finds that lower. Those states were tested for stability only in that functional, from which the others start. The d⁰ molecules of Cr, Ru and Os were tested too, unless a doubt says otherwise, but are taken as open shells only where all four functionals prefer that by 8 kJ/mol or more, since exact exchange favours it. Other singlet molecules are restricted and untested. r²SCAN has no exact exchange, and usually puts barriers too low. Spin–orbit coupling is left out, but for the levels of free O, OH and halogen atoms, which are from separate first-order PBE0 runs in our DFT code.", "thermal_terms": "Ideal gases at 1 bar, of rigid rotors with unscaled harmonic vibrations, each in one conformer. The entropy of modes under about 100 cm⁻¹ is damped by Grimme's formula. All the methods share these terms."}, "known_errors": ["Against measurements on small molecules, ωB97M-V missed three of our five marks. Its reaction enthalpies are off by 7 kJ/mol on average (8%) in 27 cases with no transition metal, which passed, and by 20 (24%) in 14 with one, which missed. Its 16 rates of abstraction are off threefold on average, which passed. Its 12 other rates are off twentyfold, and their changes between like cases by 106%, which missed. The worst are its only two of transition metals: Ti(NMe2)4 with NH3 is ten million times too slow, for no known reason, and Fe(CO)4 with H2, which changes spin, 20,000 times too fast. Its 20 activation energies are off by 7 kJ/mol (42%), which missed. In that order CCSD(T), which lacks that Ti case, is off by 6%, 16%, elevenfold, eightfold and 21%. Four more cases have no calculated rate. Nearly all the rates are of silanes and germanes, and none is of Mo, W, Ru, Rh or Ir, nor of an exchange between centres, a silylation, an addition to an oxo or a transfer of O.", "In 47 random cases with a rate, most of them small, a separate search from other random starts gave one over ten times higher in 1 (2%), by 300,000 times, and over ten times lower in 2.", "DFT refines only the potential's lowest saddle for a stage, unless that fails. ", "No site's model was checked against a measurement on a surface. So a small difference between two sites may be chance."], "molecules": {"Ru(C2H5)Cp(CO)2": {"spin": "singlet", "reacting_bonds": ["Ru–C 2.13 Å, order 0.91"], "charges_e": ["Ru +0.33"], "dipole_D": 2.94, "symmetry_number": 1}, "Si(OH)2(OSiH3)2": {"spin": "singlet", "reacting_bonds": ["H–O 0.96 Å, order 0.93"], "dipole_D": 1.16, "symmetry_number": 1}, "Ru(OSi(OH)(OSiH3)2)Cp(CO)2": {"spin": "singlet", "reacting_bonds": ["Ru–O 2.06 Å, order 0.61"], "charges_e": ["Ru +0.41"], "dipole_D": 5.22, "symmetry_number": 1}, "C2H6": {"spin": "singlet", "reacting_bonds": ["H–C 1.10 Å, order 0.98"], "dipole_D": 0.0, "symmetry_number": 6}}, "reaction_enthalpy_at_298_K_kJ_mol": {"ωB97M-V": -31.2, "PW6B95-D3(BJ)": -30.6, "PBE0-D3(BJ)": -18.3, "r²SCAN-D4": -22.8, "range": "12.9 kJ/mol, 50% of their mean size", "signs": "agree"}, "of_which_zero_point_kJ_mol": -0.2, "reaction_entropy_at_298_K_J_mol_K": -47.9, "ωB97M-V_reaction_free_energy_at_1_bar_kJ_mol": {"100 °C": -12.8, "200 °C": -7.2, "300 °C": -1.4, "400 °C": 4.5}, "paths": [{"whole_spin": "singlet", "tries": 408, "path": "The lowest found, which DFT didn't confirm whole, so it has no rate. A lower one may exist.", "stages": [{"saddle_between": "the reactants' complex and an intermediate that of the reacting bonds has only the old Ru–C and the new H–C, by descents on the potential, whose saddle is like this one", "imaginary_mode_cm-1": "818i", "enthalpy_over_the_free_reactants_at_298_K_kJ_mol": {"ωB97M-V": 113.2, "PW6B95-D3(BJ)": 118.7, "PBE0-D3(BJ)": 117.7, "r²SCAN-D4": 118.1, "range": "5.5 kJ/mol, 5% of their mean size", "signs": "agree"}, "of_which_zero_point_kJ_mol": -6.6, "entropy_at_298_K_J_mol_K": -205.8, "parting": ["Ru–C 2.37 Å, order 0.51", "H–O 1.51 Å, order 0.19"], "forming": ["Ru–O 3.01 Å, order 0.03", "H–C 1.27 Å, order 0.50"], "other_bonds_between_the_two": ["Ru–H 1.95 Å, order 0.17"], "charge_on_the_first_reactants_atoms_e": 0.52, "structure_Å": "Ru 0.00 0.00 0.00; C -0.47 0.62 -2.24; H -1.40 1.13 -2.55; H 0.23 1.44 -2.03; C 0.04 -0.31 -3.34; H 1.03 -0.71 -3.12; H -0.66 -1.15 -3.47; H 0.10 0.22 -4.31; C -1.46 1.51 0.79; H -2.21 1.96 0.13; C -1.65 0.30 1.48; H -2.56 -0.30 1.47; C -0.42 -0.03 2.15; H -0.24 -0.90 2.79; C 0.51 1.01 1.88; H 1.53 1.07 2.26; C -0.12 1.97 1.01; H 0.32 2.89 0.64; C -0.26 -1.88 -0.29; O -0.38 -3.01 -0.37; C 1.80 -0.11 -0.54; O 2.92 -0.14 -0.79; O -4.06 1.08 -0.90; H -4.95 1.44 -0.99; Si -3.94 -0.53 -1.30; O -2.44 -0.99 -1.45; H -1.23 -0.10 -1.51; O -4.71 -1.37 -0.10; Si -4.25 -2.82 0.49; H -3.05 -2.68 1.36; H -3.93 -3.79 -0.59; H -5.35 -3.36 1.32; O -4.83 -0.76 -2.67; Si -4.20 -1.24 -4.10; H -3.64 -2.61 -4.04; H -5.31 -1.22 -5.10; H -3.14 -0.31 -4.57"}, {"no_saddle_in_DFT": "The potential has one between an intermediate and the products' complex. Its run crashed, or ran out of time or memory."}], "lowest_complexes_found": [{"what": "the reactants' complex", "enthalpy_over_the_free_reactants_at_298_K_kJ_mol": {"ωB97M-V": -25.9, "PW6B95-D3(BJ)": -28.8, "PBE0-D3(BJ)": -26.1, "r²SCAN-D4": -24.2, "range": "4.6 kJ/mol, 18% of their mean size", "signs": "agree"}, "entropy_at_298_K_J_mol_K": -196.0, "parting": ["Ru–C 2.14 Å, order 0.90", "H–O 0.97 Å, order 0.88"], "forming": ["Ru–O 3.86 Å, order 0.00", "H–C 2.61 Å, order 0.00"], "charge_on_the_first_reactants_atoms_e": 0.09}]}], "run_times": ["search over shapes, conformers and spins, with the learned potential OrbMol-v2, 3 runs (8 to 22 atoms): 12 to 219 s each on 4 vCPUs (AMD EPYC).", "ωB97X-D3(BJ) relaxations and vibrations, and single points in four functionals, in PySCF, 2 runs (15 to 22 atoms): 1,181 to 4,046 s each on 8 vCPUs (AMD EPYC).", "search over shapes, conformers and spins, with the learned potential OrbMol-v2 (29 atoms): 417 s on 16 vCPUs (AMD EPYC).", "ωB97X-D3(BJ) relaxations and vibrations, and single points in four functionals, in PySCF (29 atoms): 9,827 s on 32 vCPUs (AMD EPYC).", "ωB97X-D3(BJ) relaxations and vibrations, and single points in four functionals, in PySCF (8 atoms): 34 s on 4 vCPUs (AMD EPYC).", "search for a reaction's path, with the learned potential OrbMol-v2, 3 runs (37 atoms): 2,100 to 4,153 s each on 16 vCPUs (AMD EPYC, Intel Xeon).", "ωB97X-D3(BJ) saddle search and vibrations, and single points in four functionals, in PySCF (37 atoms): 11,003 s on 32 vCPUs (AMD EPYC).", "a saddle search in PySCF, with no result as it passed its time limit: 60,004 s on 32 vCPUs (AMD EPYC).", "a saddle search in PySCF, with no result as it passed its time limit: 60,004 s on 60 vCPUs (AMD EPYC).", "ωB97X-D3(BJ) relaxation of a complex, its vibrations, and single points in four functionals, in PySCF (37 atoms): 13,493 s on 32 vCPUs (AMD EPYC).", "ωB97X-D3(BJ) relaxation of a complex, in PySCF (37 atoms): 8,572 s on 32 vCPUs (AMD EPYC)."]}